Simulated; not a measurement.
{"series": "H in intermetallic compounds, at vacancies", "what_changes": "the host", "about": "These values are gathered from the members' own records, and the series may have further members that aren't given here. A pair of members is compared in the methods that have both. The methods disagree on it if two put it in opposite orders, each by more than any stated margin, and it's otherwise too close to tell if one is within that margin. Signs are counted likewise. A percentage is null where the mean size is within the margin. Agreement between methods doesn't show that they're right.", "quantities": [{"quantity": "the static solution energy from the guest's element, with the removed atom going to its own pure element, in eV", "methods_and_checks": ["The guest's element is taken as H₂ gas. Calculated in VASP, in an ideal crystal, at r²SCAN's structures, which began from learned potentials' searches. The other methods are single points. We found no sound measurement for this sort of guest and host, so these values are unchecked."], "members": [{"member": "Al₃Sc (Al site)", "PBEsol": 1.53, "RPBE": 1.59}, {"member": "Al₃Sc (Sc site)", "PBEsol": 2.85, "RPBE": 2.84}, {"member": "ScAl (Al site)", "RPBE": 1.06}, {"member": "ScAl (Sc site)", "PBEsol": 1.32, "RPBE": 1.37}, {"member": "TiAl (Al site)", "note": "Its own record lists a doubt.", "PBEsol": 2.0, "RPBE": 2.17}, {"member": "TiAl (Ti site)", "note": "Its own record lists a doubt.", "PBEsol": 1.5, "RPBE": 1.68}, {"member": "TiAl₃ (Al site)", "note": "Al has 2 kinds of site, and its lowest vacancy found is on the Wyckoff site 2b with or without the guest.", "PBEsol": 2.01, "RPBE": 2.11}, {"member": "TiAl₃ (Ti site)", "note": "The guest is hardly bound, or repelled, at the places tried near that vacancy, and one further off may bind it more.", "PBEsol": 2.64, "RPBE": 2.75}, {"member": "CoTi (Co site)", "note": "The guest is hardly bound, or repelled, at the places tried near that vacancy, and one further off may bind it more. Its own record lists a doubt.", "PBEsol": 0.71, "RPBE": 0.86}, {"member": "CoTi (Ti site)", "note": "That vacancy isn't a plain one: when alone a host atom takes another element's site, and with the guest a host atom takes another element's site. The guest is hardly bound, or repelled, at the places tried near that vacancy, and one further off may bind it more. Its own record lists a doubt.", "PBEsol": 1.15, "RPBE": 1.29}, {"member": "NiAl (Al site)", "note": "That vacancy isn't a plain one: when alone a host atom takes another element's site, and with the guest a host atom takes another element's site.", "PBEsol": 2.1, "RPBE": 2.27}, {"member": "NiAl (Ni site)", "PBEsol": 1.34, "RPBE": 1.56}, {"member": "Ni₂Al₃ (Al site)", "note": "Al has 2 kinds of site, and its lowest vacancy found is on the Wyckoff site 1a alone, and on the site 2d with the guest, so the binding energy includes that move.", "PBEsol": 2.57, "RPBE": 2.6}, {"member": "Ni₂Al₃ (Ni site)", "PBEsol": 2.05, "RPBE": 2.16}, {"member": "Ni₃Al (Al site)", "note": "That vacancy isn't a plain one: with the guest a host atom takes another element's site. Its own record lists a doubt.", "PBEsol": 2.99, "RPBE": 3.0}, {"member": "Ni₃Al (Ni site)", "note": "Its own record lists a doubt.", "PBEsol": 0.82}, {"member": "CuAl₂ (Al site)", "PBEsol": 1.61, "RPBE": 1.57}, {"member": "CuAl₂ (Cu site)", "note": "The guest is hardly bound, or repelled, at the places tried near that vacancy, and one further off may bind it more.", "PBEsol": 1.48, "RPBE": 1.53}, {"member": "NbAl₃ (Al site)", "note": "Al has 2 kinds of site, and its lowest vacancy found is on the Wyckoff site 2b with or without the guest. Its own record lists a doubt.", "PBEsol": 1.79, "RPBE": 1.92}, {"member": "NbAl₃ (Nb site)", "PBEsol": 2.65, "RPBE": 2.79}, {"member": "Mo₃Al (Al site)", "PBEsol": 3.1, "RPBE": 3.22}, {"member": "Mo₃Al (Mo site)", "PBEsol": 2.81, "RPBE": 2.83}, {"member": "RuAl (Al site)", "note": "That vacancy isn't a plain one: when alone a host atom takes another element's site, and with the guest a host atom takes another element's site.", "PBEsol": 3.44, "RPBE": 3.5}, {"member": "RuAl (Ru site)", "PBEsol": 1.44, "RPBE": 1.6}, {"member": "RuTi (Ru site)", "PBEsol": 2.16, "RPBE": 2.25}, {"member": "RuTi (Ti site)", "note": "Its own record lists a doubt.", "PBEsol": 3.08, "RPBE": 3.15}, {"member": "RhAl (Al site)", "note": "Its own record lists a doubt.", "PBEsol": 2.35, "RPBE": 2.37}, {"member": "RhAl (Rh site)", "note": "Its own record lists a doubt.", "PBEsol": 2.25, "RPBE": 2.42}, {"member": "OsAl (Al site)", "note": "That vacancy isn't a plain one: when alone a host atom takes another element's site, and with the guest a host atom takes another element's site.", "PBEsol": 2.65, "RPBE": 2.72}, {"member": "OsAl (Os site)", "PBEsol": 1.07, "RPBE": 1.23}, {"member": "IrAl (Al site)", "note": "Its own record lists a doubt.", "PBEsol": 2.0, "RPBE": 2.05}, {"member": "IrAl (Ir site)", "note": "Its own record lists a doubt.", "PBEsol": 1.19, "RPBE": 1.4}, {"member": "PtAl₂ (Al site)", "PBEsol": 2.38, "RPBE": 2.32}, {"member": "PtAl₂ (Pt site)", "PBEsol": 3.55, "RPBE": 3.72}, {"member": "AuAl₂ (Al site)", "PBEsol": 2.11, "RPBE": 1.99}, {"member": "AuAl₂ (Au site)", "PBEsol": 2.87, "RPBE": 2.95}]}, {"quantity": "the static binding energy of an interstitial guest to the vacancy, positive where they attract, in eV"}]}